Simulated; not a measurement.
{"formula": "FrK3Te2", "space_group": "Pmc2_1", "property": "Bader charges", "method": {"name": "r²SCAN+rVV10, with Bader's analysis of the density", "program": "our DFT code", "known_error": "In our tests on over 100 crystals, our DFT code's and VASP's mean charges of an element differed by 0.01 e in the median, and by about 0.3 e at most, in perchlorates, where our DFT code's match a calculation with all the electrons."}, "notes": ["A Bader charge is not an oxidation state: in a salt it's usually smaller, and in an alloy it also counts how the atoms share the space.", "Our own script averages the atoms' charges, and gives any maximum of the density on a bond between two like atoms of a non-metal or metalloid to those atoms.", "The values leave out spin–orbit coupling.", "The remaining notes are on the crystal's structure and ground state.", "Nearly all the compounds of Fr from which the hull is built are copies of like elements' compounds, so a missing competing phase is likelier than usual.", "The gap in r²SCAN+rVV10 is typically 20 to 30% too narrow, by our tests.", "With spin–orbit coupling a gap in r²SCAN+rVV10 is usually too narrow, so it needn't be nearer the real one than the gap without."], "structure": {"cell": {"a": 5.566, "b": 10.37, "c": 8.977}, "sites": [["Fr", "2a", 0, 0.0588, 0], ["K", "2a", 0, 0.3286, 0.3714], ["K", "2b", 0.5, 0.1763, 0.6748], ["K", "2b", 0.5, 0.4334, 0.0426], ["Te", "2a", 0, 0.3625, 0.7558], ["Te", "2b", 0.5, 0.1537, 0.2834]], "relaxed_in": "r²SCAN+rVV10", "starting_structure": "a guess, made by putting other elements into another crystal's structure, with its cell estimated from like compounds, by learned potentials and a fit to DFT's volumes"}, "values": {"mean_charges_e": {"Fr": 0.7, "K": 0.77, "Te": -1.51}, "mean_basin_volumes_Å3": {"Fr": 47.1, "K": 25.3, "Te": 68.0}}, "ground_state": {"method": "r²SCAN+rVV10", "program": "our DFT code", "energy_above_hull_meV_per_atom": 12, "magnetic_order": "none"}, "run_times": {"this_property": ["Our DFT code, r²SCAN+rVV10 single point with Bader charges (12 atoms, 90 k-points): 1.9 min on 4 vCPUs (Intel Xeon)."]}}